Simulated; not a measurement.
{"formula": "Cs2InI5", "space_group": "I4mm", "property": "orbital make-up of the electronic states", "method": {"name": "r²SCAN+rVV10, with Löwdin's projections of the states", "program": "our DFT code", "known_error": "In our tests on 61 crystals, our DFT code and VASP agreed within 0.05 eV on a centre and 1 point on a share nine times in ten, but another choice of orbitals often changes a share by 10 to 60% of itself, and typically moves a centre by 0.1 eV, or by 0.3 for an early metal's d and 0.7 for a metal's p."}, "notes": ["Our DFT code projects the states on free atoms' orbitals, made orthogonal by Löwdin's method, and our own script averages over energy, so counts and shares are approximate.", "A shell's centre is the mean energy of the middle 80% of its filled states, over all its element's atoms, and its marks are the means around their 10% and 90% points. Its count includes its share of the bonds, so a formally empty shell has one too.", "Energies are from the valence-band top, and states are counted down to −17 eV. A shell may have gaps between its marks, so its centre is a mean and needn't be a level. Weight in a distant band can pull a mark far out, and the centre too.", "The shares of the highest filled and the lowest empty state are means over any states that are degenerate with them. Those within 0.3 eV can differ, since a flatter band nearby can outweigh that state.", "The rest of the states lies in shells that aren't named, such as most elements' outer s, or in no orbital, as between the atoms. Most metals' empty p shells aren't projected on, so their neighbours' counts and shares take in part of that weight.", "The empty d shell of Cs isn't projected on, so the other atoms' shares take in part of that weight.", "These states are calculated without spin–orbit coupling, which would split Cs 5p, I 5p and In 5p.", "The remaining notes are on the crystal's structure and ground state.", "The gap of a halide in r²SCAN+rVV10 is typically 25 to 35% too narrow, by our tests.", "With spin–orbit coupling a gap in r²SCAN+rVV10 is usually too narrow, so it needn't be nearer the real one than the gap without."], "values": {"filled_shells": {"Cs 5p": {"electrons_per_atom": 6.0, "centre_eV": -7.52, "lower_mark_eV": -7.6, "upper_mark_eV": -7.5}, "In 5s": {"electrons_per_atom": 1.1, "centre_eV": -5.53, "lower_mark_eV": -11.9, "upper_mark_eV": -4.4}, "In 5p": {"electrons_per_atom": 1.7, "centre_eV": null, "lower_mark_eV": null, "upper_mark_eV": -1.7}, "I 5p": {"electrons_per_atom": 5.4, "centre_eV": -1.23, "lower_mark_eV": -2.9, "upper_mark_eV": -0.3}}, "shares_within_0.3_eV_of_the_valence_band_top_percent": {"I 5p": 98, "the rest": 1}, "shares_within_0.3_eV_of_the_conduction_band_bottom_percent": {"I 5p": 46, "In 5s": 41, "In 5p": 3, "the rest": 10}, "shares_of_the_highest_filled_state_percent": {"I 5p": 99, "the rest": 1}, "shares_of_the_lowest_empty_state_percent": {"I 5p": 44, "In 5s": 43, "In 5p": 1, "the rest": 12}}, "structure": {"cell": {"a": 8.573, "c": 10.824}, "sites": [["Cs", "4b", 0, 0.5, 0], ["In", "2a", 0, 0, 0.203], ["I", "2a", 0, 0, 0.95], ["I", "8c", 0.2328, 0.2328, 0.2542]], "relaxed_in": "r²SCAN+rVV10", "starting_structure": "a guess, made by putting other elements into a known structure and scaling its cell"}, "ground_state": {"method": "r²SCAN+rVV10", "program": "our DFT code", "energy_above_hull_meV_per_atom": 33, "magnetic_order": "none"}, "notes_on_the_results": {"notes": ["Part of In 5p lies far down, among the s bands, which pull its lower mark down to −11.6 eV, and can pull its centre too, which comes out at −4.93 eV, so neither is given as a value.", "The highest energy at which Cs 5p holds most of the states is −7.45 eV, and the next band begins 2.30 eV above that."]}, "run_times": {"this_property": ["Our DFT code, r²SCAN+rVV10 single point with density of states (8 atoms, 4×4×4 k-mesh, 9×9×9 k-mesh for the density of states): 54 s on 16 vCPUs (Intel Xeon)."]}}